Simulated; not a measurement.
{"formula": "Hf5Mn7", "space_group": "P-3m1", "property": "magnetic ground state among collinear orders", "method": {"name": "r²SCAN", "program": "dft", "known_error": "On metals of V to Ni other than oxides and halides in our tests, it told rightly whether a magnet has a net moment or is an antiferromagnet in 82 of 96, made strong magnets' net moments 14% too large on average, and gave moments to 13 of 22 that have no magnetic order. Its competing phases and elements may have used any of our builds. Put on one zero, their energies agreed within 0.13 meV per atom in nine of ten, but about one magnetic run in fifty ended in another state."}, "notes": ["The moments are spins alone, and a site's is that within a sphere whose radius is about 0.4 of its atom's shortest bond.", "A label such as Hf2 counts that element's sites, in the structure's order.", "The values with spin–orbit coupling rest on a further run, with no atom moved and the spins started along c. All the others leave it out.", "Plain r²SCAN's moments in the antiferromagnetic metals that we tested were about right where the measured ones are large, but 1 to 2 μB too high where those are about 2 μB or less. Plain r²SCAN also gives moments, small or large, to many metals that have no magnetic order.", "r²SCAN's large moments on Mn made several metals' volumes over 5% too large in our tests."], "caution": "Some of these results are doubtful; see the notes after them.", "values": {"magnetic_order": "antiferromagnetic", "kind_of_order_is_decided_in_this_method": true, "net_moment_μB_per_formula_unit": 0.0, "site_moments_μB": {"Hf2": [0.28, -0.28], "Hf3": [0.07, -0.07], "Mn1": [3.25, -3.25], "Mn2": [3.16, -3.16, 3.05, -3.05]}, "with_spin_orbit": {"sizes_of_spin_moments_μB": {"Hf": {"from": 0.0, "to": 0.28}, "Mn": {"from": 3.05, "to": 3.25}}}, "without_it_on_the_same_k_points": {"sizes_of_spin_moments_μB": {"Hf": {"from": 0.0, "to": 0.28}, "Mn": {"from": 3.05, "to": 3.24}}}, "list_of_orders": [{"order": "spins opposed in 2/3 of the Mn2–Mn2 pairs at 2.51 Å, all of the Mn1–Mn2 pairs at 2.59 Å, none of the Mn2–Mn2 pairs at 4.41 Å, 1/3 of the Mn1–Mn2 pairs at 4.45 Å and all of the Mn2–Mn2 pairs at 4.69 Å", "energy_meV_per_magnetic_atom": -129}, {"order": "spins opposed in 2/3 of the Mn2–Mn2 pairs at 2.51 Å, all of the Mn1–Mn2 pairs at 2.59 Å, none of the Mn2–Mn2 pairs at 4.41 Å, 1/3 of the Mn1–Mn2 pairs at 4.45 Å and none of the Mn2–Mn2 pairs at 4.69 Å", "energy_meV_per_magnetic_atom": -126}, {"order": "spins opposed in 2/3 of the Mn2–Mn2 pairs at 2.51 Å, 2/3 of the Mn1–Mn2 pairs at 2.59 Å, 1/3 of the Mn2–Mn2 pairs at 4.41 Å, 2/3 of the Mn1–Mn2 pairs at 4.45 Å and 1/3 of the Mn2–Mn2 pairs at 4.69 Å", "energy_meV_per_magnetic_atom": -124}, {"order": "the ground state's order (spins opposed in 2/3 of the Mn2–Mn2 pairs at 2.51 Å, 2/3 of the Mn1–Mn2 pairs at 2.59 Å, 2/3 of the Mn2–Mn2 pairs at 4.41 Å, 1/3 of the Mn1–Mn2 pairs at 4.45 Å and 1/3 of the Mn2–Mn2 pairs at 4.69 Å)", "energy_meV_per_magnetic_atom": -121}, {"order": "parallel spins on Mn1 and Mn2 with Hf2 and Hf3 opposed", "energy_meV_per_magnetic_atom": 0}]}, "structure": {"cell": {"a": 5.219, "c": 8.552}, "sites": [["Hf", "1a", 0, 0, 0], ["Hf", "2d", "1/3", "2/3", 0.066], ["Hf", "2d", "1/3", "2/3", 0.4369], ["Mn", "1b", 0, 0, 0.5], ["Mn", "6i", 0.1727, 0.8273, 0.7412]], "relaxed_in": "r²SCAN", "starting_structure": "a guess, made by putting other elements into another crystal's structure, and relaxing or resizing it with learned potentials"}, "ground_state": {"method": "r²SCAN", "program": "dft", "energy_above_hull_meV_per_atom": 52}, "notes_on_the_results": {"notes": ["By their coarse meshes of k-points, the list's energies can be several meV off.", "Spins are opposed in 2/3 of the Mn2–Mn2 pairs at 2.51 Å and in 2/3 of the Mn1–Mn2 pairs at 2.59 Å.", "This is the lowest state found from 33 collinear starts. The list's distances and energies, per Mn, are from rougher runs with fewer k-points, on one structure close to the final one. With the two compared states relaxed and with the full k-points, this state lies 44 meV per Mn below the state that parallel spins led to. The order that is lowest in the list ends 0.4 meV per Mn above this one. Some spins of a parallel start turned over by themselves, so there is no relaxed parallel state to compare with. The list leaves out further states, from −120 up.", "By our own fit to the orders' energies, the couplings compete. So a non-collinear order, which this search leaves out, may be lower.", "In its magnetic order, a distortion strains the crystal by up to 1.8% and shifts atoms by up to 0.09 Å, which is averaged out in the structure that is given."]}}